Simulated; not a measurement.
{"title": "O dissolved in Mo, between its sites and at its vacancies", "series": ["Light impurities in Mo, at vacancies", "Light impurities in Mo, between the sites", "O in elemental metals, at vacancies", "O in elemental metals, between the sites"], "method": "Plane-wave PAW DFT in VASP 6.6.1, in a neutral periodic cell of the ideal crystal, of fixed size, with no spin–orbit coupling. The supercells have no spin, though PBEsol tested the guest's main structures for a moment. The learned potentials PET-MAD-S 1.6 and PET-OMAD-S 1.0 proposed structures and shaped the optimiser's steps, and give none of the values. r²SCAN relaxed them with quicker settings: a coarse 2×2×2 k-mesh, a smearing of 0.2 eV, a cutoff of 400 eV, and softer PAW datasets, some with fewer semicore shells. Those also gave the guest's force constants, by central differences with the host held still. Its final energies are single points at 500 eV, with the recommended or harder datasets, on a 5×5×5 mesh in the coarse mesh's density (Harris's energy), extrapolated from a smearing of 0.1 eV to none. For those each structure was given any symmetry that it had within 0.1 Å, and stretched to those datasets' lattice, which was relaxed at 800 eV. r²SCAN+rVV10, PBEsol and RPBE gave single points at those structures on the coarse mesh, stretched to each one's own lattice (for r²SCAN+rVV10 only to first order, by the pressure), and take r²SCAN's correction for the mesh and its force constants. Each relaxed its own gases and elements.", "search": "Each potential relaxed the guest from starts all over the crystal and within 2.8 Å of each vacancy, and shook the lowest forms. r²SCAN screened the unlike low ones by single points, and relaxed the likeliest. A lower form can be missed, and the guest meets no other defect or guest. Twenty random cases were searched again, harder and from another seed but with the same potentials. They gave no lower interstitial, and one trap that was 0.04 eV lower. ", "definitions": "A solution energy is that of putting one guest atom in the crystal, in the lowest form found, and is positive where that costs energy. It's static unless it has the zero-point energies, of the guest and the gas alone. At a vacancy the guest may take the empty site or lie beside it, and the removed atom joins the host. A binding energy is that gained when an interstitial guest meets a vacancy that is already there. A solubility is the guests per host atom in equilibrium with 1 bar of each named gas, for an ideal gas and guests that don't meet. Above about −2 it only says how far the guest's activity must fall for the solution to be dilute, and any compound that the guest forms with the host would cap it. Values at a temperature count the guest's own harmonic vibrations and its equivalent places, but not the host's vibrations, expansion, melting or changes of phase, which can be worth a decade or two. A relaxation volume is the defect's swelling of the crystal at a fixed shape: the rise in the cell's pressure times its volume, over the bulk modulus for an even scaling of the perfect crystal. A free crystal's can differ much where the crystal is anisotropic or its atoms shift under pressure, and a small one even in sign. The strain energy is roughly what the even swelling would release, and hasn't been taken off.", "known_errors": "The main method was set against measurements of B, C, N or O in metals, few of which are the metals of chips: 4 heats of solution were off by 35% on average (0.32 eV, at worst 0.76, and 1 too high), and their changes between hosts by 29%, with the right sign in 3 of the 3 large ones; 3 heats of solution under −2 eV were off by 3% on average (0.18 eV, at worst 0.25, and 2 too high), and their changes between hosts by 15%, with the right sign in 2 of the 2 large ones; 3 solubilities were off by 1.6 decades on average (at worst 1.6, and 1 too high). That missed our marks for the heats of solution. Any other quantity here is unchecked. In tests, a still finer mesh moved solution and binding energies by up to 0.07 eV (6%) in eight cases, harder datasets at 600 eV by up to 0.04 eV (1%) in six, and a self-consistent density moved five solution energies by up to 0.03 eV (1%). Seventeen metals' vacancies were within 3% of a second program's. The fine mesh's own correction can be 0.6 eV (20 to 60%), so the other methods, which borrow it, aren't wholly independent. The cell's size wasn't tested. Relaxation volumes come from the coarse mesh, and were up to 12% off for five interstitials, and probably about 20% for copper's vacancy, though one doubtful test gave 50%.", "host": {"name": "Mo", "structure": "body-centred cubic", "space_group": "Im-3m (229)", "r²SCAN lattice constants, Å": [3.156, 3.156, 3.156], "r²SCAN bulk modulus, under a uniform stretch with no relaxation, GPa": 270, "supercell": "108 sites, about 13 Å or more from their images"}, "forms": {"as an interstitial": {"solution energy, eV": {"from O₂ gas": {"static": {"r²SCAN": -0.22, "r²SCAN+rVV10": -0.3, "PBEsol": -0.25, "RPBE": 0.3}, "with zero-point energies": {"r²SCAN": -0.21, "r²SCAN+rVV10": -0.29, "PBEsol": -0.24, "RPBE": 0.31}}, "from H₂O, leaving H₂": {"static": {"r²SCAN": 2.27, "r²SCAN+rVV10": 2.19, "PBEsol": 2.39, "RPBE": 2.67}, "with zero-point energies": {"r²SCAN": 2.03, "r²SCAN+rVV10": 1.94, "PBEsol": 2.15, "RPBE": 2.43}}}, "agreement": "r²SCAN, r²SCAN+rVV10, PBEsol and RPBE put the static solution energy from O₂ gas from -0.30 to 0.30 eV, a spread of 273% of r²SCAN's value, and differ on its sign.", "log₁₀ of the solubility in this form": {"under O₂": {"100 °C": {"r²SCAN": -0.4, "r²SCAN+rVV10": 0.7, "PBEsol": 0.0, "RPBE": -7.5}, "400 °C": {"r²SCAN": -1.6, "r²SCAN+rVV10": -1.0, "PBEsol": -1.4, "RPBE": -5.5}, "800 °C": {"r²SCAN": -2.1, "r²SCAN+rVV10": -1.7, "PBEsol": -2.0, "RPBE": -4.5}}, "under H₂O and H₂": {"100 °C": {"r²SCAN": -28.7, "r²SCAN+rVV10": -27.6, "PBEsol": -30.4, "RPBE": -34.2}, "400 °C": {"r²SCAN": -16.1, "r²SCAN+rVV10": -15.5, "PBEsol": -17.1, "RPBE": -19.2}, "800 °C": {"r²SCAN": -10.2, "r²SCAN+rVV10": -9.8, "PBEsol": -10.7, "RPBE": -12.1}}}, "r²SCAN's lowest form": {"form": "The guest lies 1.58 Å from the nearest site, which is one of Mo.", "guest's nearest atoms' distances, Å": {"Mo": [1.95, 1.95, 2.24, 2.24, 2.24, 2.24]}, "guest's Bader charge, e": -1.28, "guest's Bader volume, Å³": 7.9, "quanta of the guest's vibrations, meV": [12, 12, 95], "relaxation volume, Å³": 8.1, "strain energy of the fixed cell, eV": 0.03, "atoms around the guest (x y z from it, Å)": "Mo 0.00 0.00 -1.95; Mo 0.00 0.00 1.95; Mo 1.59 -1.59 0.00; Mo -1.59 1.59 0.00; Mo -1.59 -1.59 0.00; Mo 1.59 1.59 0.00; Mo 0.00 3.16 1.60; Mo 3.16 0.00 1.60"}}, "at a vacancy": {"lone vacancy's formation energy, eV": {"r²SCAN": 3.09, "r²SCAN+rVV10": 3.22, "PBEsol": 2.96, "RPBE": 2.77}, "solution energy, with the making of the vacancy, eV": {"from O₂ gas": {"static": {"r²SCAN": 0.14, "r²SCAN+rVV10": 0.12, "PBEsol": 0.0, "RPBE": 0.48}, "with zero-point energies": {"r²SCAN": 0.17, "r²SCAN+rVV10": 0.15, "PBEsol": 0.03, "RPBE": 0.51}}, "from H₂O, leaving H₂": {"static": {"r²SCAN": 2.63, "r²SCAN+rVV10": 2.61, "PBEsol": 2.64, "RPBE": 2.85}, "with zero-point energies": {"r²SCAN": 2.4, "r²SCAN+rVV10": 2.38, "PBEsol": 2.42, "RPBE": 2.63}}}, "binding energy, eV": {"static": {"r²SCAN": 2.73, "r²SCAN+rVV10": 2.8, "PBEsol": 2.71, "RPBE": 2.59}, "with zero-point energies": {"r²SCAN": 2.71, "r²SCAN+rVV10": 2.79, "PBEsol": 2.69, "RPBE": 2.57}}, "agreement": "r²SCAN, r²SCAN+rVV10, PBEsol and RPBE put the static binding energy from 2.59 to 2.80 eV, a spread of 8% of r²SCAN's value.", "log₁₀ of the vacancies per host atom that would trap half of the guests": {"100 °C": {"r²SCAN": -36.2, "r²SCAN+rVV10": -37.2, "PBEsol": -35.9, "RPBE": -34.3}, "400 °C": {"r²SCAN": -19.7, "r²SCAN+rVV10": -20.3, "PBEsol": -19.6, "RPBE": -18.7}, "800 °C": {"r²SCAN": -12.1, "r²SCAN+rVV10": -12.5, "PBEsol": -12.0, "RPBE": -11.4}}, "log₁₀ of the solubility in this form, with vacancies in equilibrium": {"under O₂": {"100 °C": {"r²SCAN": -6.0, "r²SCAN+rVV10": -5.7, "PBEsol": -4.1, "RPBE": -10.6}, "400 °C": {"r²SCAN": -5.0, "r²SCAN+rVV10": -4.8, "PBEsol": -4.0, "RPBE": -7.6}, "800 °C": {"r²SCAN": -4.5, "r²SCAN+rVV10": -4.4, "PBEsol": -3.8, "RPBE": -6.1}}, "under H₂O and H₂": {"100 °C": {"r²SCAN": -34.2, "r²SCAN+rVV10": -33.9, "PBEsol": -34.5, "RPBE": -37.4}, "400 °C": {"r²SCAN": -19.5, "r²SCAN+rVV10": -19.4, "PBEsol": -19.6, "RPBE": -21.3}, "800 °C": {"r²SCAN": -12.5, "r²SCAN+rVV10": -12.4, "PBEsol": -12.6, "RPBE": -13.6}}}, "in r²SCAN": {"form": "The guest lies 1.31 Å from the nearest site, which is one of Mo. Site with no atom of its own within 0.7 Å: Mo (1.3 Å from the guest).", "guest's nearest atoms' distances, Å": {"Mo": [2.04, 2.18, 2.18, 2.18, 2.18]}, "guest's Bader charge, e": -1.19, "guest's Bader volume, Å³": 9.5, "quanta of the guest's vibrations, meV": [45, 45, 64], "relaxation volume, Å³": -3.5, "strain energy of the fixed cell, eV": 0.01, "atoms around the guest (x y z from it, Å)": "Mo 0.00 0.00 -2.04; Mo -1.54 -1.54 -0.21; Mo 1.54 1.54 -0.21; Mo 1.54 -1.54 -0.21; Mo -1.54 1.54 -0.21; Mo 0.00 -3.16 1.34; Mo -3.16 0.00 1.34; Mo 3.16 0.00 1.34; Mo 0.00 3.16 1.34"}}}, "run_times": ["a perfect crystal, relaxed in r²SCAN in VASP, 3 runs (1 atoms): 62 to 124 s each on 32 vCPUs (AMD EPYC).", "a perfect crystal, relaxed in PBEsol in VASP, 2 runs (1 atoms): 40 to 48 s each on 32 vCPUs (AMD EPYC).", "a perfect crystal, relaxed in RPBE in VASP, 2 runs (1 atoms): 36 to 49 s each on 32 vCPUs (AMD EPYC).", "a perfect crystal, relaxed in r²SCAN+rVV10 in VASP, 2 runs (1 atoms): 50 to 160 s each on 32 vCPUs (AMD EPYC).", "a reference gas, relaxed in r²SCAN in VASP, with its vibrations, 3 runs (2 to 3 atoms): 197 to 478 s each on 16 vCPUs (AMD EPYC).", "a reference gas, relaxed in PBEsol in VASP, with its vibrations, 3 runs (2 to 3 atoms): 195 to 297 s each on 16 vCPUs (AMD EPYC, Intel Xeon).", "a reference gas, relaxed in RPBE in VASP, with its vibrations, 3 runs (2 to 3 atoms): 90 to 297 s each on 16 vCPUs (AMD EPYC, Intel Xeon).", "a reference gas, relaxed in r²SCAN+rVV10 in VASP, with its vibrations, 3 runs (2 to 3 atoms): 550 to 1,077 s each on 16 vCPUs (AMD EPYC).", "single points in r²SCAN and r²SCAN+rVV10 in VASP, with Bader charges by critic2, and r²SCAN's levels on the fine mesh, 5 runs (107 to 109 atoms): 4,626 to 10,577 s each on 32 vCPUs (AMD EPYC).", "a PBEsol single point in VASP, on the coarse mesh, 5 runs (107 to 109 atoms): 1,063 to 1,900 s each on 16 vCPUs (AMD EPYC, Intel Xeon).", "a RPBE single point in VASP, on the coarse mesh, 5 runs (107 to 109 atoms): 1,213 to 2,243 s each on 16 vCPUs (AMD EPYC, Intel Xeon).", "a search for forms and paths with the learned potential PET-MAD-S 1.6, which only proposes structures (109 atoms): 425 s on 8 vCPUs (AMD EPYC).", "a search for forms and paths with the learned potential PET-OMAD-S 1.0, which only proposes structures (109 atoms): 1,256 s on 8 vCPUs (AMD EPYC).", "the choice of the next runs, with any further paths from the learned potential PET-MAD-S 1.6, 3 runs: 2 to 4 s each on 4 vCPUs (AMD EPYC, Intel Xeon).", "a r²SCAN single point in VASP, to screen a proposed structure, 5 runs (107 to 109 atoms): 1,168 to 2,123 s each on 16 vCPUs (AMD EPYC, Intel Xeon).", "a r²SCAN relaxation in VASP, with the guest's force constants, 3 runs (108 to 109 atoms): 4,582 to 5,632 s each on 32 vCPUs (AMD EPYC, Intel Xeon).", "a r²SCAN search for a saddle in VASP, with the guest's force constants and a descent to its ends (109 atoms): 9,163 s on 32 vCPUs (Intel Xeon).", "PBEsol single points in VASP, with and without spin, 3 runs (108 to 109 atoms): 2,913 to 3,420 s each on 16 vCPUs (AMD EPYC, Intel Xeon).", "a search for single sites' forms with the learned potential PET-MAD-S 1.6, which only proposes structures (107 atoms): 190 s on 4 vCPUs (AMD EPYC).", "a search for single sites' forms with the learned potential PET-OMat-S 1.0, which only proposes structures (107 atoms): 145 s on 4 vCPUs (AMD EPYC).", "a r²SCAN relaxation in VASP (107 atoms): 2,595 s on 32 vCPUs (AMD EPYC).", "a search for the guest's forms at a vacancy with the learned potential PET-MAD-S 1.6, which only proposes structures (108 atoms): 117 s on 8 vCPUs (AMD EPYC).", "a search for the guest's forms at a vacancy with the learned potential PET-OMAD-S 1.0, which only proposes structures (108 atoms): 248 s on 8 vCPUs (AMD EPYC)."]}